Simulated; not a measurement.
{"property": "segregation of a dopant, solute or vacancy to a planar fault", "host": "GaN", "host_structure": "wurtzite", "fault": "extrinsic stacking fault on (0 0 0 1)", "guest": "Zr on a site of Ga, at a charge of +1", "series": ["Guests on sites of Ga at the extrinsic stacking fault on (0 0 0 1) in wurtzite GaN"], "definition": "A segregation energy is that of the cell with the guest at a site, less that with it at the reference, 13.9 Å from the fault's middle. A negative one means that the fault binds the guest. The cell has a uniform background of opposite charge, and no free carriers. The record is for this charge alone, which needn't be the stable one. The fault is polar: in r²SCAN an electron's potential energy steps by −0.287 eV across it, as the height rises towards the cation face. So a positive guest lies 0.287 eV higher anywhere above the fault, until free carriers screen the step. Its energies are shifted to count from the crystal on the other side, with the repeated cell's own field taken out. Every method takes r²SCAN's step, so they agree more than they otherwise would.", "method": "r²SCAN, with plane waves and PAW, in a fixed periodic cell of 264 sites, in which the faults lie 29 Å apart and the guest 11.0 Å from its images. The learned potential PET-MAD, which knows no charge, relaxed 24 starts, with the guest or its neighbours pushed off each site. r²SCAN relaxed every atom, from each ideal site, shaken and without symmetry. The plane waves faded out smoothly about a cutoff of 510 eV, with Gaussian smearing of 0.01 eV, and energies are taken to zero width. The k-mesh was 2×2×1, shifted off Γ. The DFT code's search for lower electronic states ran on each final structure, and included magnetic ones. HSE06 and PBEsol repeated the main sites as single points on r²SCAN's structures, at 480 and 480 eV. The structures were scaled by 1.000 for PBEsol, which brings the pure host to that functional's own volume. There is no spin–orbit coupling, and no vibration or temperature. Neighbours are listed out to 2.37 Å, or to 1.22 times the nearest one's distance if that is more.", "known_errors": "No segregation energy has been checked against a measurement. Wider or longer cells moved ten guests' energies by 0.003 eV (3%) on average, and at most by 0.019. A search with about three times the starts, and harder shakes, changed one of 32 cases drawn at random by over 0.01 eV: an interstitial H, by 0.08. None of those guests had a lone pair.", "segregation_energy_on_the_site_nearest_the_fault's_middle_eV": {"r2SCAN": 0.243, "HSE06": 0.232, "PBEsol": 0.241}, "agreement": "The methods agree on the sign. They span 0.011, or 5% of their mean size.", "lowest_site_near_the_fault": {"height_ang": -3.57, "segregation_energy_eV": {"r2SCAN": 0.046, "HSE06": 0.035, "PBEsol": 0.057}}, "sites": [{"height_ang": -0.98, "segregation_energy_eV": {"r2SCAN": 0.243, "HSE06": 0.232, "PBEsol": 0.241}, "r2SCAN": {"without_the_guest": {"stacking": "cubic", "neighbours_ang": "3 N at 1.947, 1 N at 1.953", "bader_charge_e": 1.66}, "neighbours_ang": "3 N at 2.050, 1 N at 2.058", "move_off_the_site_ang": 0.01, "bader_charge_e": 2.3, "gap_on_a_mesh_that_misses_the_band_edges_eV": 2.71}}, {"height_ang": 1.62, "segregation_energy_eV": {"r2SCAN": 0.333, "HSE06": 0.329, "PBEsol": 0.324}, "r2SCAN": {"without_the_guest": {"stacking": "cubic", "neighbours_ang": "3 N at 1.947, 1 N at 1.953", "bader_charge_e": 1.66}, "neighbours_ang": "3 N at 2.050, 1 N at 2.057", "move_off_the_site_ang": 0.01, "bader_charge_e": 2.3, "gap_on_a_mesh_that_misses_the_band_edges_eV": 2.67}}, {"height_ang": -3.57, "segregation_energy_eV": {"r2SCAN": 0.046, "HSE06": 0.035, "PBEsol": 0.057}, "r2SCAN": {"without_the_guest": {"stacking": "cubic", "neighbours_ang": "3 N at 1.946, 1 N at 1.954", "bader_charge_e": 1.66}, "neighbours_ang": "3 N at 2.051, 1 N at 2.069", "move_off_the_site_ang": 0.06, "bader_charge_e": 2.31, "gap_on_a_mesh_that_misses_the_band_edges_eV": 2.78}}, {"height_ang": 4.21, "segregation_energy_eV": {"r2SCAN": 0.395}, "r2SCAN": {"without_the_guest": {"stacking": "hexagonal", "neighbours_ang": "4 N at 1.949", "bader_charge_e": 1.66}, "neighbours_ang": "4 N at 2.051", "move_off_the_site_ang": 0.0, "bader_charge_e": 2.3, "gap_on_a_mesh_that_misses_the_band_edges_eV": 2.65}}, {"height_ang": 11.99, "segregation_energy_eV": {"r2SCAN": 0.287}, "r2SCAN": {"without_the_guest": {"stacking": "hexagonal", "neighbours_ang": "4 N at 1.948", "bader_charge_e": 1.67}, "neighbours_ang": "3 N at 2.053, 1 N at 2.060", "move_off_the_site_ang": 0.06, "bader_charge_e": 2.32, "gap_on_a_mesh_that_misses_the_band_edges_eV": 2.75}}, {"height_ang": -13.94, "role": "the reference", "stands_at_eV": 0.0, "r2SCAN": {"without_the_guest": {"stacking": "hexagonal", "neighbours_ang": "4 N at 1.948", "bader_charge_e": 1.67}, "neighbours_ang": "3 N at 2.052, 1 N at 2.060", "move_off_the_site_ang": 0.06, "bader_charge_e": 2.32, "gap_on_a_mesh_that_misses_the_band_edges_eV": 2.82}}], "clean_fault_r2SCAN": {"energy_mJ_per_m2": 78.7, "expansion_along_the_normal_ang": 0.013, "volume_for_each_site_ang3": 11.38}, "perfect_crystal_r2SCAN": {"space_group": "P6_3mc (186)", "unstrained_cell_to_which_the_indices_refer": {"a_ang": 3.184, "b_ang": 3.184, "c_ang": 5.184, "alpha": 90.0, "beta": 90.0, "gamma": 120.0}, "bulk_modulus_at_fixed_shape_and_sites_GPa": 197, "unstrained_gap_eV": 2.37}, "structures_r2SCAN": {"about": "The atoms are those nearest the guest, in Å from it, with z along the fault's normal.", "cell_ang": [[9.551, -5.514, 0.0], [0.0, 11.029, 0.0], [0.0, 0.0, 28.526]], "at_a_height_of_-0.98_ang": ["Zr 0.000 0.000 0.000", "N -1.677 -0.968 -0.676", "N 0.000 1.936 -0.676", "N 1.677 -0.968 -0.676", "N 0.000 0.000 2.058", "Ga 1.623 2.805 0.008", "Ga 3.241 0.004 0.009", "Ga -1.617 -2.808 0.008", "Ga 1.617 -2.808 0.009", "Ga -3.241 0.004 0.009", "Ga -1.624 2.805 0.009", "Ga -1.619 -0.934 -2.656", "Ga 0.000 1.869 -2.656", "Ga 1.618 -0.934 -2.657", "Ga 1.626 0.939 2.654", "Ga 0.000 -1.877 2.654", "Ga -1.626 0.939 2.654"], "at_the_reference": ["Zr 0.000 0.000 0.000", "N -1.693 -0.977 -0.627", "N 1.693 -0.977 -0.627", "N 0.000 1.954 -0.627", "N 0.000 0.000 2.060", "N 0.000 0.000 -3.130", "Ga -1.632 -0.942 -2.598", "Ga 1.632 -0.942 -2.598", "Ga 0.000 1.884 -2.598", "Ga 1.623 2.811 0.057", "Ga 3.245 0.001 0.057", "Ga -1.622 -2.811 0.057", "Ga 1.622 -2.811 0.057", "Ga -3.246 0.001 0.057", "Ga -1.623 2.811 0.057", "Ga -1.622 -0.937 2.685", "Ga 1.622 -0.937 2.685", "Ga 0.000 1.874 2.685"]}, "run_times": ["r²SCAN relaxation of the perfect crystal, in the DFT code (4 atoms): 12 s on 8 vCPUs (AMD EPYC).", "r²SCAN relaxation of a fault, with single points of it and of the perfect crystal, in the DFT code, 2 runs (22 to 42 atoms): 70 to 102 s each on 16 vCPUs (AMD EPYC).", "a search of a guest's sites and forms on the learned potential PET-MAD (264 atoms): 126 s on 16 vCPUs (AMD EPYC).", "r²SCAN runs of the wide cell without a guest, in the DFT code, 2 runs (264 atoms): 57 to 280 s each on 16 vCPUs (AMD EPYC, Intel Xeon).", "r²SCAN relaxation and single point of a guest at one site, in the DFT code, 6 runs (264 atoms): 632 to 1,236 s each on 16 vCPUs (AMD EPYC, Intel Xeon).", "HSE06 single points on r²SCAN's structures, in the DFT code (264 atoms): 115 s on one H100.", "PBEsol search for the perfect crystal's volume, in the DFT code (4 atoms): 4 s on 8 vCPUs (AMD EPYC).", "PBEsol single points on r²SCAN's structures, in the DFT code, 4 runs (264 atoms): 313 to 554 s each on 16 vCPUs (AMD EPYC 9755, Intel Xeon 6975P-C)."]}